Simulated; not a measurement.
{"material": "Fm-3m NaBr(100) on F-43m GaN(110)", "family": "junctions of semiconductors and insulators", "design": {"substrate": "GaN F-43m", "film": "NaBr", "fit": 1}, "method": "One abrupt interface between two stoichiometric slabs in vacuum, at 0 K, with the film strained to the substrate. Indices are on the axes of each space group's standard setting. Each crystal was relaxed beforehand in r²SCAN+rVV10 in VASP. The learned potential PET-MAD ranked its faces and endings, and with D3 chose the arrangement, and but for magnetic metals and some other magnets set the film's thinning and inner displacements and each slab's far face, which DFT holds as they are. r²SCAN+rVV10 in our DFT code (PAW, 480 eV, dipole correction) relaxed up to 6 Å on each side of the interface, and the same atoms of each slab alone, for up to three pairs of endings. The values are those of the pair with the highest work of separation less the cost of its two cuts, which is the potential's less what the bare slabs gain in DFT. Band edges are those of the unstrained bulk crystals in HSE06, plus any spin–orbit shift from r²SCAN in VASP, lined up by the atoms' potentials in each slab's middle, and followed to the interface along any field there.", "check_against_measurements": {"summary": "The valence offsets were compared with published measurements on 103 pairs, whatever face was measured, and the conduction offsets on 40, many of them derived from measured gaps. They were 0.91 and 0.93 eV off (root mean square). Half of the valence offsets were within 0.38 eV, but 19 missed by over 1 eV, and the worst by 3.9 eV. Sorted afterwards, those with a face that is said to be made neutral by a partly filled plane, or with a warning of a field, did no better than predicting no change, and those with a gap of over 6 eV were about 1.2 eV off. The work and the dipole are unchecked. About a fifth of the library was added after this comparison: most of its magnets, ordered alloys and semimetals, every crystal of over 24 atoms, and those with Pr, Nd or a noble gas.", "properties": {"valence offset": {"bar": "missed, with a mean error in a change of 0.92 eV, against a bar of 0.35 and 1.76 for predicting no change", "least_change_taken_as_resolved": "0.95 eV"}, "conduction offset": {"bar": "missed, with a mean error in a change of 0.70 eV, against a bar of 0.35 and 1.42 for predicting no change", "least_change_taken_as_resolved": "0.95 eV"}}}, "known_limit": "Our DFT code often warns that a k-mesh, which is shifted off Γ, lacks the crystal's symmetry. For 107 bulk crystals with that warning, the HSE06 gaps were within 0.1 eV of VASP's. Its effect on the slabs is untested.", "warnings": ["Nothing tests how far the two crystals would react in time, or whether this interface could be grown. Other faces, endings or oxygen contents can give very different values."], "substrate": {"formula": "GaN", "space_group": "F-43m", "lattice_lengths_A": [4.497, 4.497, 4.497], "face": "(110)", "cells_in_the_ending": 1, "outer_planes_before_relaxing": "GaN, GaN at 1.6 Å", "on_the_relaxed_bare_face": "each element's outermost atom lies at a depth of 0.0 Å for N and 0.2 Å for Ga", "hse06_gap_eV": 3.0, "r2scan_rvv10_gap_without_spin_orbit_coupling_eV": 2.14, "spin_orbit_coupling_included": true, "bare_ionisation_energy_eV": 6.67, "bare_electron_affinity_eV": 3.66}, "film": {"formula": "NaBr", "space_group": "Fm-3m", "lattice_lengths_A": [5.89, 5.89, 5.89], "face": "(100)", "cells_in_the_ending": 1, "outer_planes_before_relaxing": "NaBr, NaBr at 2.9 Å", "on_the_relaxed_bare_face": "each element's outermost atom lies at a depth of 0.0 Å for Br and 0.1 Å for Na", "note": "The lattice lengths are the unstrained crystal's, and the bare levels the strained film's.", "hse06_gap_eV": 5.34, "r2scan_rvv10_gap_without_spin_orbit_coupling_eV": 5.01, "spin_orbit_coupling_included": true, "bare_ionisation_energy_eV": 6.9, "bare_electron_affinity_eV": 1.57}, "fit": "5 cells of NaBr(100) on 6 of GaN(110), with [031] along [001], in 85.8 Å² and 214 atoms; the film is strained by +2.4% and −3.4% in the plane and +0.5% along its normal", "values": {"valence_offset_eV": -0.79, "conduction_offset_eV": 1.54, "work_of_separation_J_per_m2": 0.38, "shortest_distance_across_A": 2.5, "interface_dipole_eV": -0.56, "alignment": "straddling (type I), with the lower conduction edge in GaN and the higher valence edge in GaN"}, "standard_errors": {}, "definitions": {"valence_offset_eV": "The film's valence edge less the substrate's.", "conduction_offset_eV": "The film's conduction edge less the substrate's.", "work_of_separation_J_per_m2": "The energy to part the interface into two relaxed slabs, with the film still strained.", "shortest_distance_across_A": "The shortest distance between an atom of the substrate and one of the film.", "interface_dipole_eV": "How far joining raises the film's levels against the substrate's, from where a common vacuum level puts them."}, "search": ["the learned potential PET-MAD, with D3's dispersion, relaxed 32 placings, and has a work of separation of 0.44 J/m² for this one", "GaN ends, before relaxing and in one cell of its face, in GaN, GaN at 1.6 Å", "NaBr ends, before relaxing and in one cell of its face, in NaBr, NaBr at 2.9 Å"], "other_endings": [], "bonding": "shortest distance across 2.50 Å (Na–N, the film's atom first); contacts within 1.17 times their covalent radii and 0.7 Å of both atoms' shortest: Na–N 2.3 per nm² at 2.50–2.54 Å, Br–Ga 2.3 per nm² at 2.64–2.69 Å, Na–Ga 2.3 per nm² at 3.08–3.11 Å", "structure": {"cell_A": [[0.0, 8.993, 0.0], [-9.539, 0.0, 0.0], [0.0, 0.0, 51.2]], "symbols": "Ga N Ga N Ga N Ga N Ga N Ga N Ga N Ga N Ga N Ga N Ga N Ga N Ga N Ga N Ga N Ga N Ga N Ga N Ga N Ga N Ga N Ga N Ga N Ga N Ga N Ga N Ga N Ga N Ga N Ga N Ga N Ga N Ga N Ga N Ga N Ga N Ga N Ga N Ga N Ga N Ga N Ga N Ga N Ga N Ga N Ga N Ga N Ga N Ga N Ga N Ga N Ga N Ga N Ga N Ga N Ga N Ga N Ga N Ga N Ga N Ga N Ga N Ga N Ga N Ga N Ga N Ga N Ga N Ga N Ga N Ga N Ga N Na Br Na Br Na Br Na Br Na Br Na Br Na Br Na Br Na Br Na Br Na Br Na Br Na Br Na Br Na Br Na Br Na Br Na Br Na Br Na Br Na Br Na Br Na Br Na Br Na Br Na Br Na Br Na Br Na Br Na Br Na Br Na Br Na Br Na Br Na Br", "substrate_atoms": 144, "positions_from_the_learned_potential_A": [[-4.77, 2.47, 6.76], [-3.18, 3.36, 6.53], [-6.36, 0.02, 8.09], [-4.77, 1.12, 8.13], [-4.77, 2.26, 9.74], [-6.36, 3.38, 9.71], [-6.36, 0.0, 11.31], [-4.77, 1.12, 11.31], [-4.77, 2.25, 12.9], [-6.36, 3.37, 12.9], [-3.18, 0.0, 14.49], [-4.77, 1.12, 14.49], [-4.77, 2.25, 16.08], [-3.18, 3.37, 16.08], [-6.36, 0.0, 17.67], [-4.77, 1.12, 17.67], [-4.77, 2.24, 19.25], [-6.36, 3.37, 19.25], [-6.36, 8.99, 20.8], [-4.78, 1.13, 20.84], [-4.77, 2.24, 22.48], [-6.35, 3.39, 22.44], [-6.38, 0.21, 23.72], [-4.77, 1.04, 23.98], [-4.77, 6.96, 6.76], [-3.18, 7.86, 6.53], [-6.36, 4.51, 8.09], [-4.77, 5.61, 8.13], [-4.77, 6.75, 9.74], [-6.36, 7.88, 9.71], [-6.36, 4.5, 11.31], [-4.77, 5.62, 11.31], [-4.77, 6.74, 12.9], [-6.36, 7.87, 12.9], [-3.18, 4.5, 14.49], [-4.77, 5.62, 14.49], [-4.77, 6.74, 16.08], [-3.18, 7.87, 16.08], [-6.36, 4.5, 17.67], [-4.77, 5.62, 17.67], [-4.77, 6.75, 19.25], [-6.36, 7.86, 19.24], [-6.35, 4.51, 20.82], [-4.76, 5.63, 20.84], [-4.76, 6.76, 22.46], [-6.38, 7.82, 22.4], [-6.37, 4.75, 23.83], [-4.75, 5.6, 24.03], [-1.59, 2.47, 6.76], [-9.54, 3.36, 6.53], [-3.18, 0.02, 8.09], [-1.59, 1.12, 8.13], [-1.59, 2.26, 9.74], [-3.18, 3.38, 9.71], [-3.18, 0.0, 11.31], [-1.59, 1.12, 11.31], [-1.59, 2.25, 12.9], [-3.18, 3.37, 12.9], [-0.0, 0.0, 14.49], [-1.59, 1.12, 14.49], [-1.59, 2.25, 16.08], [-0.0, 3.37, 16.08], [-3.18, 0.0, 17.67], [-1.59, 1.12, 17.67], [-1.59, 2.24, 19.26], [-3.18, 3.36, 19.24], [-3.18, 0.0, 20.85], [-1.59, 1.13, 20.85], [-1.6, 2.24, 22.47], [-3.19, 3.34, 22.4], [-3.17, 0.09, 23.96], [-1.6, 1.12, 24.06], [-1.59, 6.96, 6.76], [-9.54, 7.86, 6.53], [-3.18, 4.51, 8.09], [-1.59, 5.61, 8.13], [-1.59, 6.75, 9.74], [-3.18, 7.88, 9.71], [-3.18, 4.5, 11.31], [-1.59, 5.62, 11.31], [-1.59, 6.74, 12.9], [-3.18, 7.87, 12.9], [-0.0, 4.5, 14.49], [-1.59, 5.62, 14.49], [-1.59, 6.74, 16.08], [-0.0, 7.87, 16.08], [-3.18, 4.5, 17.67], [-1.59, 5.62, 17.67], [-1.59, 6.75, 19.25], [-3.18, 7.87, 19.26], [-3.18, 4.5, 20.8], [-1.59, 5.63, 20.83], [-1.58, 6.76, 22.45], [-3.17, 7.86, 22.44], [-3.17, 4.7, 23.72], [-1.6, 5.6, 23.98], [-7.95, 2.47, 6.76], [-6.36, 3.36, 6.53], [-9.54, 0.02, 8.09], [-7.95, 1.12, 8.13], [-7.95, 2.26, 9.74], [-9.54, 3.38, 9.71], [0.0, 0.0, 11.31], [-7.95, 1.12, 11.31], [-7.95, 2.25, 12.9], [0.0, 3.37, 12.9], [-6.36, 0.0, 14.49], [-7.95, 1.12, 14.49], [-7.95, 2.25, 16.08], [-6.36, 3.37, 16.08], [0.0, 0.0, 17.67], [-7.95, 1.12, 17.67], [-7.95, 2.26, 19.24], [-0.0, 3.37, 19.25], [-9.54, 0.01, 20.82], [-7.95, 1.13, 20.82], [-7.94, 2.29, 22.42], [-0.01, 3.35, 22.43], [-9.53, 0.26, 23.8], [-7.93, 1.16, 23.96], [-7.95, 6.96, 6.76], [-6.36, 7.86, 6.53], [-9.54, 4.51, 8.09], [-7.95, 5.61, 8.13], [-7.95, 6.75, 9.74], [-9.54, 7.88, 9.71], [0.0, 4.5, 11.31], [-7.95, 5.62, 11.31], [-7.95, 6.74, 12.9], [0.0, 7.87, 12.9], [-6.36, 4.5, 14.49], [-7.95, 5.62, 14.49], [-7.95, 6.74, 16.08], [-6.36, 7.87, 16.08], [0.0, 4.5, 17.67], [-7.95, 5.62, 17.67], [-7.95, 6.74, 19.25], [-9.54, 7.86, 19.25], [-0.01, 4.5, 20.83], [-7.96, 5.62, 20.84], [-7.98, 6.74, 22.46], [-0.0, 7.88, 22.44], [-0.04, 4.59, 23.92], [-8.0, 5.61, 24.03], [-7.34, 3.17, 44.53], [-4.48, 2.27, 44.67], [-4.47, 2.28, 41.67], [-7.34, 3.18, 41.63], [-7.35, 3.18, 38.69], [-4.48, 2.28, 38.69], [-4.48, 2.28, 35.73], [-7.35, 3.18, 35.73], [-7.35, 3.18, 32.77], [-4.48, 2.28, 32.77], [-4.45, 2.34, 29.82], [-7.36, 3.11, 29.83], [-7.22, 2.92, 26.92], [-4.38, 2.48, 26.94], [-3.52, 4.97, 44.53], [-0.66, 4.07, 44.67], [-0.66, 4.08, 41.67], [-3.53, 4.98, 41.63], [-3.53, 4.98, 38.69], [-0.67, 4.08, 38.69], [-0.67, 4.08, 35.73], [-3.53, 4.98, 35.73], [-3.53, 4.98, 32.77], [-0.67, 4.08, 32.77], [-0.64, 4.06, 29.83], [-3.45, 5.05, 29.74], [-3.73, 5.23, 26.74], [-0.33, 3.88, 26.44], [-5.43, 8.57, 44.53], [-2.57, 7.67, 44.67], [-2.56, 7.68, 41.67], [-5.44, 8.57, 41.63], [-5.44, 8.57, 38.69], [-2.58, 7.67, 38.69], [-2.58, 7.67, 35.73], [-5.44, 8.57, 35.73], [-5.44, 8.57, 32.77], [-2.58, 7.67, 32.77], [-2.53, 7.72, 29.87], [-5.39, 8.59, 29.84], [-5.52, 8.72, 27.01], [-2.86, 7.88, 26.26], [-1.61, 1.38, 44.53], [-8.29, 0.48, 44.67], [-8.29, 0.48, 41.67], [-1.62, 1.38, 41.63], [-1.62, 1.38, 38.69], [-8.3, 0.48, 38.69], [-8.3, 0.48, 35.73], [-1.62, 1.38, 35.73], [-1.62, 1.38, 32.77], [-8.3, 0.48, 32.77], [-8.34, 0.4, 29.86], [-1.62, 1.4, 29.7], [-1.65, 1.43, 26.56], [-8.42, 0.23, 26.99], [-9.25, 6.77, 44.53], [-6.39, 5.87, 44.67], [-6.38, 5.88, 41.67], [-9.25, 6.77, 41.63], [-9.25, 6.77, 38.69], [-6.39, 5.87, 38.69], [-6.39, 5.87, 35.73], [-9.25, 6.77, 35.73], [-9.25, 6.77, 32.77], [-6.39, 5.87, 32.77], [-6.43, 5.87, 29.88], [-9.32, 6.72, 29.78], [-8.93, 6.56, 26.22], [-6.4, 5.84, 27.08]], "relaxed_positions_A": [[-4.77, 2.47, 6.76], [-3.18, 3.36, 6.53], [-6.36, 0.02, 8.09], [-4.77, 1.12, 8.13], [-4.77, 2.26, 9.74], [-6.36, 3.38, 9.71], [-6.36, 0.0, 11.31], [-4.77, 1.12, 11.31], [-4.77, 2.25, 12.9], [-6.36, 3.37, 12.9], [-3.18, 0.0, 14.49], [-4.77, 1.12, 14.49], [-4.77, 2.25, 16.08], [-3.18, 3.37, 16.08], [-6.36, 0.0, 17.67], [-4.77, 1.12, 17.67], [-4.77, 2.24, 19.26], [-6.36, 3.37, 19.25], [-6.36, 8.99, 20.81], [-4.78, 1.13, 20.84], [-4.77, 2.24, 22.49], [-6.35, 3.39, 22.44], [-6.37, 0.21, 23.73], [-4.77, 1.05, 24.0], [-4.77, 6.96, 6.76], [-3.18, 7.86, 6.53], [-6.36, 4.51, 8.09], [-4.77, 5.61, 8.13], [-4.77, 6.75, 9.74], [-6.36, 7.88, 9.71], [-6.36, 4.5, 11.31], [-4.77, 5.62, 11.31], [-4.77, 6.74, 12.9], [-6.36, 7.87, 12.9], [-3.18, 4.5, 14.49], [-4.77, 5.62, 14.49], [-4.77, 6.74, 16.08], [-3.18, 7.87, 16.08], [-6.36, 4.5, 17.67], [-4.77, 5.62, 17.67], [-4.76, 6.74, 19.25], [-6.36, 7.86, 19.24], [-6.35, 4.51, 20.82], [-4.76, 5.63, 20.84], [-4.75, 6.76, 22.47], [-6.37, 7.82, 22.41], [-6.37, 4.75, 23.83], [-4.74, 5.6, 24.05], [-1.59, 2.47, 6.76], [-9.54, 3.36, 6.53], [-3.18, 0.02, 8.09], [-1.59, 1.12, 8.13], [-1.59, 2.26, 9.74], [-3.18, 3.38, 9.71], [-3.18, 0.0, 11.31], [-1.59, 1.12, 11.31], [-1.59, 2.25, 12.9], [-3.18, 3.37, 12.9], [0.0, 0.0, 14.49], [-1.59, 1.12, 14.49], [-1.59, 2.25, 16.08], [0.0, 3.37, 16.08], [-3.18, 0.0, 17.67], [-1.59, 1.12, 17.67], [-1.59, 2.24, 19.26], [-3.18, 3.36, 19.24], [-3.18, 0.0, 20.85], [-1.59, 1.12, 20.85], [-1.6, 2.23, 22.48], [-3.18, 3.33, 22.4], [-3.17, 0.1, 23.95], [-1.59, 1.13, 24.07], [-1.59, 6.96, 6.76], [-9.54, 7.86, 6.53], [-3.18, 4.51, 8.09], [-1.59, 5.61, 8.13], [-1.59, 6.75, 9.74], [-3.18, 7.88, 9.71], [-3.18, 4.5, 11.31], [-1.59, 5.62, 11.31], [-1.59, 6.74, 12.9], [-3.18, 7.87, 12.9], [0.0, 4.5, 14.49], [-1.59, 5.62, 14.49], [-1.59, 6.74, 16.08], [0.0, 7.87, 16.08], [-3.18, 4.5, 17.67], [-1.59, 5.62, 17.67], [-1.59, 6.75, 19.25], [-3.18, 7.87, 19.26], [-3.18, 4.5, 20.8], [-1.59, 5.63, 20.84], [-1.58, 6.76, 22.46], [-3.17, 7.86, 22.45], [-3.16, 4.7, 23.73], [-1.59, 5.61, 23.99], [-7.95, 2.47, 6.76], [-6.36, 3.36, 6.53], [-9.54, 0.02, 8.09], [-7.95, 1.12, 8.13], [-7.95, 2.26, 9.74], [-9.54, 3.38, 9.71], [0.0, 0.0, 11.31], [-7.95, 1.12, 11.31], [-7.95, 2.25, 12.9], [0.0, 3.37, 12.9], [-6.36, 0.0, 14.49], [-7.95, 1.12, 14.49], [-7.95, 2.25, 16.08], [-6.36, 3.37, 16.08], [0.0, 0.0, 17.67], [-7.95, 1.12, 17.67], [-7.95, 2.25, 19.25], [-0.0, 3.37, 19.25], [-9.54, 0.01, 20.82], [-7.94, 1.13, 20.82], [-7.94, 2.29, 22.42], [-0.01, 3.35, 22.43], [-9.52, 0.26, 23.81], [-7.92, 1.17, 23.98], [-7.95, 6.96, 6.76], [-6.36, 7.86, 6.53], [-9.54, 4.51, 8.09], [-7.95, 5.61, 8.13], [-7.95, 6.75, 9.74], [-9.54, 7.88, 9.71], [0.0, 4.5, 11.31], [-7.95, 5.62, 11.31], [-7.95, 6.74, 12.9], [0.0, 7.87, 12.9], [-6.36, 4.5, 14.49], [-7.95, 5.62, 14.49], [-7.95, 6.74, 16.08], [-6.36, 7.87, 16.08], [0.0, 4.5, 17.67], [-7.95, 5.62, 17.67], [-7.95, 6.74, 19.26], [-9.54, 7.87, 19.25], [-0.01, 4.5, 20.83], [-7.96, 5.62, 20.84], [-7.98, 6.74, 22.46], [0.0, 7.88, 22.45], [-0.03, 4.6, 23.9], [-7.99, 5.62, 24.04], [-7.33, 3.18, 44.55], [-4.47, 2.28, 44.68], [-4.46, 2.28, 41.68], [-7.34, 3.18, 41.64], [-7.34, 3.18, 38.7], [-4.48, 2.28, 38.7], [-4.48, 2.28, 35.74], [-7.34, 3.18, 35.74], [-7.34, 3.18, 32.78], [-4.48, 2.28, 32.78], [-4.45, 2.35, 29.83], [-7.36, 3.11, 29.85], [-7.23, 2.91, 26.91], [-4.4, 2.47, 26.96], [-3.51, 4.98, 44.55], [-0.65, 4.07, 44.68], [-0.65, 4.08, 41.68], [-3.52, 4.98, 41.64], [-3.52, 4.98, 38.7], [-0.66, 4.08, 38.7], [-0.66, 4.08, 35.74], [-3.52, 4.98, 35.74], [-3.52, 4.98, 32.78], [-0.66, 4.08, 32.78], [-0.64, 4.06, 29.81], [-3.45, 5.06, 29.76], [-3.74, 5.23, 26.74], [-0.35, 3.89, 26.47], [-5.42, 8.57, 44.55], [-2.56, 7.67, 44.68], [-2.56, 7.68, 41.68], [-5.43, 8.57, 41.64], [-5.43, 8.57, 38.7], [-2.57, 7.68, 38.7], [-2.57, 7.68, 35.74], [-5.43, 8.57, 35.74], [-5.43, 8.57, 32.78], [-2.57, 7.68, 32.78], [-2.53, 7.72, 29.85], [-5.39, 8.6, 29.87], [-5.52, 8.7, 27.01], [-2.86, 7.89, 26.29], [-1.61, 1.38, 44.55], [-8.29, 0.48, 44.68], [-8.28, 0.48, 41.68], [-1.61, 1.38, 41.64], [-1.62, 1.38, 38.7], [-8.29, 0.48, 38.7], [-8.29, 0.48, 35.74], [-1.62, 1.38, 35.74], [-1.62, 1.38, 32.78], [-8.29, 0.48, 32.78], [-8.34, 0.4, 29.86], [-1.62, 1.4, 29.74], [-1.65, 1.44, 26.55], [-8.43, 0.22, 27.0], [-9.24, 6.77, 44.55], [-6.38, 5.87, 44.68], [-6.37, 5.88, 41.68], [-9.24, 6.78, 41.64], [-9.25, 6.78, 38.7], [-6.39, 5.88, 38.7], [-6.39, 5.88, 35.74], [-9.25, 6.78, 35.74], [-9.25, 6.78, 32.78], [-6.39, 5.88, 32.78], [-6.43, 5.87, 29.89], [-9.31, 6.72, 29.83], [-8.95, 6.56, 26.19], [-6.41, 5.84, 27.11]], "largest_force_eV_per_A": 0.03}, "run_times": ["structure search with the learned potential PET-MAD and D3 (214 atoms): 620 s on 16 vCPUs (AMD EPYC).", "r²SCAN+rVV10 potentials and edges of a bulk crystal in our DFT code, 2 runs (2 atoms): 4 to 6 s each on 16 vCPUs (AMD EPYC).", "HSE06 band edges of a bulk crystal in our DFT code, 2 runs (2 atoms): 4 to 5 s each on 16 vCPUs (AMD EPYC).", "r²SCAN+rVV10 relaxation of a slab in our DFT code, 3 runs (70 to 214 atoms): 33 to 280 s each on 16 vCPUs (AMD EPYC).", "r²SCAN+rVV10 single point of a slab in our DFT code, 3 runs (70 to 214 atoms): 30 to 522 s each on 16 vCPUs (AMD EPYC, Intel Xeon)."]}